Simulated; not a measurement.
{"material": "I-42d CuGaSe₂(110) on Pnma LaGaO₃(100)", "family": "junctions of semiconductors and insulators", "design": {"substrate": "LaGaO3", "film": "CuGaSe2", "fit": 1}, "method": "One abrupt interface between two stoichiometric slabs in vacuum, at 0 K, with the film strained to the substrate. Indices are on the axes of each space group's standard setting. Each crystal was relaxed beforehand in r²SCAN+rVV10 in VASP. The learned potential PET-MAD ranked its faces and endings, and with D3 chose the arrangement, and but for magnetic metals and some other magnets set the film's thinning and inner displacements and each slab's far face, which DFT holds as they are. r²SCAN+rVV10 in our DFT code (PAW, 480 eV, dipole correction) relaxed up to 6 Å on each side of the interface, and the same atoms of each slab alone, for up to three pairs of endings. The values are those of the pair with the highest work of separation less the cost of its two cuts, which is the potential's less what the bare slabs gain in DFT. Band edges are those of the unstrained bulk crystals in HSE06, plus any spin–orbit shift from r²SCAN in VASP, lined up by the atoms' potentials in each slab's middle, and followed to the interface along any field there.", "check_against_measurements": {"summary": "The valence offsets were compared with published measurements on 103 pairs, whatever face was measured, and the conduction offsets on 40, many of them derived from measured gaps. They were 0.91 and 0.93 eV off (root mean square). Half of the valence offsets were within 0.38 eV, but 19 missed by over 1 eV, and the worst by 3.9 eV. Sorted afterwards, those with a face that is said to be made neutral by a partly filled plane, or with a warning of a field, did no better than predicting no change, and those with a gap of over 6 eV were about 1.2 eV off. The work and the dipole are unchecked. About a fifth of the library was added after this comparison: most of its magnets, ordered alloys and semimetals, every crystal of over 24 atoms, and those with Pr, Nd or a noble gas.", "properties": {"valence offset": {"bar": "missed, with a mean error in a change of 0.92 eV, against a bar of 0.35 and 1.76 for predicting no change", "least_change_taken_as_resolved": "0.95 eV"}, "conduction offset": {"bar": "missed, with a mean error in a change of 0.70 eV, against a bar of 0.35 and 1.42 for predicting no change", "least_change_taken_as_resolved": "0.95 eV"}}}, "known_limit": "Our DFT code often warns that a k-mesh, which is shifted off Γ, lacks the crystal's symmetry. For 107 bulk crystals with that warning, the HSE06 gaps were within 0.1 eV of VASP's. Its effect on the slabs is untested.", "warnings": ["Nothing tests how far the two crystals would react in time, or whether this interface could be grown. Other faces, endings or oxygen contents can give very different values."], "caution": "Some of these results are doubtful; see the notes after them.", "substrate": {"formula": "LaGaO3", "space_group": "Pnma", "lattice_lengths_A": [5.491, 7.771, 5.51], "face": "(100)", "cells_in_the_ending": 1, "outer_planes_before_relaxing": "O₂, La₂Ga₂O₂ at 1.2 Å, O₄ at 2.6 Å (the cut goes through a plane of O₄, and leaves it partly filled, with O₂)", "on_the_relaxed_bare_face": "each element's outermost atom lies at a depth of 0.0 Å for O, 0.8 Å for La and 1.0 Å for Ga", "hse06_gap_eV": 5.5, "r2scan_rvv10_gap_without_spin_orbit_coupling_eV": 4.46, "spin_orbit_coupling_included": true, "bare_ionisation_energy_eV": 7.53, "bare_electron_affinity_eV": 2.03}, "film": {"formula": "CuGaSe2", "space_group": "I-42d", "lattice_lengths_A": [5.594, 5.594, 11.04], "face": "(110)", "cells_in_the_ending": 1, "outer_planes_before_relaxing": "CuGaSe₂, CuGaSe₂ at 2.0 Å", "on_the_relaxed_bare_face": "each element's outermost atom lies at a depth of 0.0 Å for Se, 1.0 Å for Ga and 1.0 Å for Cu", "note": "The lattice lengths are the unstrained crystal's, and the bare levels the strained film's.", "hse06_gap_eV": 1.36, "r2scan_rvv10_gap_without_spin_orbit_coupling_eV": 0.59, "spin_orbit_coupling_included": true, "bare_ionisation_energy_eV": 5.59, "bare_electron_affinity_eV": 4.23}, "fit": "2 cells of CuGaSe₂(110) on 2 of LaGaO₃(100), with [1-10] along [010], in 85.6 Å² and 236 atoms; the film is strained by −0.2% and −1.8% in the plane and +0.7% along its normal", "values": {"valence_offset_eV": 3.23, "conduction_offset_eV": -0.91, "work_of_separation_J_per_m2": 1.22, "shortest_distance_across_A": 1.89, "interface_dipole_eV": 1.29, "alignment": "straddling (type I), with the lower conduction edge in CuGaSe₂ and the higher valence edge in CuGaSe₂"}, "standard_errors": {}, "definitions": {"valence_offset_eV": "The film's valence edge less the substrate's.", "conduction_offset_eV": "The film's conduction edge less the substrate's.", "work_of_separation_J_per_m2": "The energy to part the interface into two relaxed slabs, with the film still strained.", "shortest_distance_across_A": "The shortest distance between an atom of the substrate and one of the film.", "interface_dipole_eV": "How far joining raises the film's levels against the substrate's, from where a common vacuum level puts them."}, "search": ["the learned potential PET-MAD, with D3's dispersion, relaxed 48 placings of 2 pairs of endings, and has a work of separation of 1.27 J/m² for this one", "LaGaO₃ ends, before relaxing and in one cell of its face, in O₂, La₂Ga₂O₂ at 1.2 Å, O₄ at 2.6 Å (the cut goes through a plane of O₄, and leaves it partly filled, with O₂)", "CuGaSe₂ ends, before relaxing and in one cell of its face, in CuGaSe₂, CuGaSe₂ at 2.0 Å"], "other_endings": ["in the same DFT with LaGaO₃ ending in O₂, La₂Ga₂O₂ at 1.5 Å, O₄ at 2.9 Å (the cut goes through a plane of O₄, and leaves it partly filled, with O₂), which ranks 0.63 J/m² behind: valence offset +3.27 eV, conduction offset −0.87 eV, dipole +1.21 eV and work of separation 0.62 J/m², with a bare ionisation energy of 7.66 eV for LaGaO₃ and Ga–O nearest across (its joined cell's furthest atom, of Ga, moved 0.86 Å)"], "bonding": "shortest distance across 1.89 Å (Ga–O, the film's atom first); contacts within 1.17 times their covalent radii and 0.7 Å of both atoms' shortest: Ga–O 2.3 per nm² at 1.89–1.90 Å, Cu–O 2.3 per nm² at 2.05–2.06 Å, Cu–Ga 1.2 per nm² at 2.75 Å, Se–La 4.7 per nm² at 3.07–3.28 Å", "structure": {"cell_A": [[0.0, 7.771, 0.0], [-11.021, 0.0, 0.0], [0.0, 0.0, 56.0]], "symbols": "O O La O Ga Ga O La O O O O La O Ga Ga O La O O O O La O Ga Ga O La O O O O La O Ga Ga O La O O O O La O Ga Ga O La O O O O La O Ga Ga O La O O O O La O Ga Ga O La O O O O La O Ga Ga O La O O O O La O Ga Ga O La O O O O La O Ga Ga O La O O O O La O Ga Ga O La O O O O La O Ga Ga O La O O O O La O Ga Ga O La O O O O La O Ga Ga O La O O Se Cu Ga Se Se Cu Ga Se Se Cu Ga Se Se Cu Ga Se Se Cu Ga Se Se Cu Ga Se Se Cu Ga Se Se Cu Ga Se Se Cu Ga Se Se Cu Ga Se Se Cu Ga Se Se Cu Ga Se Se Cu Ga Se Se Cu Ga Se Se Cu Ga Se Se Cu Ga Se Se Cu Ga Se Se Cu Ga Se Se Cu Ga Se Se Cu Ga Se Se Cu Ga Se Se Cu Ga Se Se Cu Ga Se Se Cu Ga Se", "substrate_atoms": 140, "positions_from_the_learned_potential_A": [[-4.48, 3.97, 6.76], [-4.48, 7.69, 6.76], [-10.86, 1.94, 7.61], [-2.35, 5.83, 7.62], [-2.9, 7.7, 7.8], [-2.9, 3.96, 7.81], [-2.91, 1.94, 7.79], [-5.45, 5.83, 7.83], [-1.22, 3.67, 8.86], [-1.22, 0.22, 8.87], [-3.92, 4.15, 9.4], [-3.92, 7.5, 9.4], [-2.67, 1.94, 10.32], [-0.36, 5.83, 10.47], [-5.51, 7.76, 10.48], [-5.51, 3.9, 10.48], [-5.16, 1.94, 10.46], [-2.76, 5.83, 10.67], [-1.5, 3.6, 11.72], [-1.51, 0.29, 11.72], [-4.28, 4.17, 12.03], [-4.28, 7.48, 12.03], [-0.03, 1.94, 13.13], [-2.37, 5.83, 13.2], [-2.76, 0.0, 13.25], [-2.76, 3.89, 13.25], [-3.14, 1.94, 13.3], [-5.48, 5.83, 13.37], [-1.23, 3.6, 14.48], [-1.23, 0.29, 14.48], [-3.99, 4.17, 14.77], [-3.99, 7.48, 14.77], [-2.73, 1.94, 15.88], [-0.38, 5.83, 15.95], [-5.51, 0.0, 16.0], [-5.51, 3.89, 16.0], [-5.13, 1.94, 16.05], [-2.78, 5.83, 16.12], [-1.52, 3.6, 17.22], [-1.52, 0.29, 17.22], [-4.28, 4.17, 17.52], [-4.28, 7.48, 17.52], [-0.03, 1.94, 18.62], [-2.37, 5.83, 18.69], [-2.76, 0.0, 18.74], [-2.76, 3.89, 18.74], [-3.14, 1.94, 18.79], [-5.48, 5.83, 18.86], [-1.22, 3.64, 19.96], [-1.21, 0.24, 19.93], [-3.98, 4.13, 20.31], [-3.97, 7.54, 20.32], [-2.74, 1.94, 21.32], [-0.3, 5.82, 21.47], [-5.5, 7.77, 21.52], [-5.52, 3.89, 21.5], [-5.19, 1.94, 21.59], [-2.74, 5.84, 21.55], [-1.55, 3.61, 22.64], [-1.61, 0.24, 22.56], [-4.45, 4.12, 23.22], [-4.42, 7.52, 23.25], [-0.08, 1.92, 24.16], [-2.47, 5.81, 23.95], [-2.72, 0.04, 24.12], [-2.75, 3.85, 24.07], [-3.16, 1.95, 24.03], [-5.73, 5.8, 24.43], [-1.43, 3.76, 25.47], [-1.22, 0.13, 25.27], [-9.99, 3.97, 6.76], [-9.99, 7.69, 6.76], [-5.35, 1.94, 7.61], [-7.86, 5.83, 7.62], [-8.41, 7.7, 7.8], [-8.41, 3.96, 7.81], [-8.42, 1.94, 7.79], [-10.96, 5.83, 7.83], [-6.73, 3.67, 8.86], [-6.73, 0.22, 8.87], [-9.43, 4.15, 9.4], [-9.43, 7.5, 9.4], [-8.18, 1.94, 10.32], [-5.87, 5.83, 10.47], [-0.0, 7.76, 10.48], [-0.0, 3.9, 10.48], [-10.67, 1.94, 10.46], [-8.27, 5.83, 10.67], [-7.02, 3.6, 11.72], [-7.02, 0.29, 11.72], [-9.79, 4.17, 12.03], [-9.79, 7.48, 12.03], [-5.54, 1.94, 13.13], [-7.88, 5.83, 13.2], [-8.27, 0.0, 13.25], [-8.27, 3.89, 13.25], [-8.65, 1.94, 13.3], [-10.99, 5.83, 13.37], [-6.74, 3.6, 14.48], [-6.74, 0.29, 14.48], [-9.5, 4.17, 14.77], [-9.5, 7.48, 14.77], [-8.24, 1.94, 15.88], [-5.89, 5.83, 15.95], [0.0, 0.0, 16.0], [0.0, 3.89, 16.0], [-10.64, 1.94, 16.05], [-8.29, 5.83, 16.12], [-7.03, 3.6, 17.22], [-7.03, 0.29, 17.22], [-9.79, 4.17, 17.52], [-9.79, 7.48, 17.52], [-5.54, 1.94, 18.62], [-7.88, 5.83, 18.69], [-8.27, 0.0, 18.74], [-8.27, 3.89, 18.74], [-8.65, 1.94, 18.79], [-10.99, 5.83, 18.86], [-6.72, 3.64, 19.94], [-6.73, 0.25, 19.96], [-9.48, 4.13, 20.32], [-9.48, 7.51, 20.31], [-8.23, 1.94, 21.33], [-5.81, 5.83, 21.45], [-0.01, 0.01, 21.49], [-11.01, 3.87, 21.52], [-10.67, 1.94, 21.54], [-8.27, 5.82, 21.58], [-7.12, 3.71, 22.58], [-7.06, 0.2, 22.65], [-9.94, 4.12, 23.25], [-9.97, 7.54, 23.22], [-5.59, 1.96, 24.16], [-8.08, 5.84, 24.04], [-8.27, 0.05, 24.08], [-8.25, 3.82, 24.13], [-8.64, 1.93, 23.94], [-0.17, 5.85, 24.45], [-6.73, 3.75, 25.28], [-6.95, 0.14, 25.47], [-1.19, 0.01, 48.87], [-5.61, 1.87, 48.25], [-5.68, 5.96, 48.29], [-6.65, 0.05, 49.24], [-9.28, 5.9, 46.83], [-7.65, 7.75, 47.07], [-2.49, 7.74, 46.86], [-9.31, 1.84, 46.84], [-6.57, 0.0, 44.9], [-5.18, 5.82, 44.88], [-5.17, 1.97, 44.87], [-1.1, 0.02, 44.86], [-9.34, 1.96, 42.9], [-2.42, 0.0, 42.88], [-7.94, 0.0, 42.89], [-9.34, 5.81, 42.87], [-1.07, 7.75, 40.91], [-5.17, 1.94, 40.9], [-5.19, 5.83, 40.89], [-6.59, 0.02, 40.88], [-9.34, 5.85, 38.92], [-7.93, 0.0, 38.9], [-2.43, 0.0, 38.9], [-9.34, 1.92, 38.89], [-6.58, 7.75, 36.92], [-5.17, 5.83, 36.91], [-5.19, 1.95, 36.91], [-1.08, 0.02, 36.9], [-9.34, 1.96, 34.93], [-2.42, 0.0, 34.92], [-7.94, 0.0, 34.92], [-9.34, 5.81, 34.91], [-1.07, 7.75, 32.94], [-5.17, 1.94, 32.93], [-5.19, 5.83, 32.93], [-6.59, 0.02, 32.92], [-9.34, 5.85, 30.96], [-7.92, 7.77, 30.93], [-2.43, 7.77, 30.92], [-9.32, 1.92, 30.95], [-6.55, 7.75, 28.98], [-5.14, 5.81, 28.89], [-5.19, 1.96, 28.99], [-1.08, 0.03, 28.93], [-9.51, 1.99, 26.94], [-7.99, 3.83, 26.89], [-7.96, 0.21, 27.06], [-9.29, 5.87, 26.99], [-6.71, 3.89, 48.87], [-0.1, 5.75, 48.25], [-0.17, 2.08, 48.29], [-1.14, 3.93, 49.24], [-3.77, 2.01, 46.83], [-2.14, 3.86, 47.07], [-8.0, 3.85, 46.86], [-3.8, 5.72, 46.84], [-1.06, 3.89, 44.9], [-10.69, 1.94, 44.88], [-10.68, 5.86, 44.87], [-6.61, 3.9, 44.86], [-3.83, 5.85, 42.9], [-7.93, 3.89, 42.88], [-2.43, 3.89, 42.89], [-3.83, 1.92, 42.87], [-6.58, 3.87, 40.91], [-10.69, 5.83, 40.9], [-10.7, 1.95, 40.89], [-1.08, 3.9, 40.88], [-3.83, 1.96, 38.92], [-2.42, 3.89, 38.9], [-7.94, 3.89, 38.9], [-3.83, 5.81, 38.89], [-1.07, 3.87, 36.92], [-10.69, 1.94, 36.91], [-10.7, 5.83, 36.91], [-6.59, 3.9, 36.9], [-3.83, 5.85, 34.93], [-7.93, 3.89, 34.92], [-2.43, 3.89, 34.92], [-3.83, 1.92, 34.91], [-6.58, 3.87, 32.94], [-10.69, 5.83, 32.93], [-10.7, 1.95, 32.93], [-1.08, 3.9, 32.92], [-3.81, 1.97, 30.98], [-2.43, 3.92, 30.94], [-7.93, 3.89, 30.92], [-3.85, 5.82, 30.92], [-1.05, 3.87, 29.0], [-10.65, 1.93, 28.99], [-10.7, 5.85, 28.96], [-6.6, 3.91, 28.92], [-3.86, 5.8, 26.89], [-2.43, 7.7, 26.9], [-2.44, 3.88, 27.05], [-3.87, 1.9, 27.0]], "relaxed_positions_A": [[-4.48, 3.97, 6.76], [-4.48, 7.69, 6.76], [-10.86, 1.94, 7.61], [-2.35, 5.83, 7.62], [-2.9, 7.7, 7.8], [-2.9, 3.96, 7.81], [-2.91, 1.94, 7.79], [-5.45, 5.83, 7.83], [-1.22, 3.67, 8.86], [-1.22, 0.22, 8.87], [-3.92, 4.15, 9.4], [-3.92, 7.5, 9.4], [-2.67, 1.94, 10.32], [-0.36, 5.83, 10.47], [-5.51, 7.76, 10.48], [-5.51, 3.9, 10.48], [-5.16, 1.94, 10.46], [-2.76, 5.83, 10.67], [-1.5, 3.6, 11.72], [-1.51, 0.29, 11.72], [-4.28, 4.17, 12.03], [-4.28, 7.48, 12.03], [-0.03, 1.94, 13.13], [-2.37, 5.83, 13.2], [-2.76, 0.0, 13.25], [-2.76, 3.89, 13.25], [-3.14, 1.94, 13.3], [-5.48, 5.83, 13.37], [-1.23, 3.6, 14.48], [-1.23, 0.29, 14.48], [-3.99, 4.17, 14.77], [-3.99, 7.48, 14.77], [-2.73, 1.94, 15.88], [-0.38, 5.83, 15.95], [-5.51, 0.0, 16.0], [-5.51, 3.89, 16.0], [-5.13, 1.94, 16.05], [-2.78, 5.83, 16.12], [-1.52, 3.6, 17.22], [-1.52, 0.29, 17.22], [-4.28, 4.17, 17.52], [-4.28, 7.48, 17.52], [-0.03, 1.94, 18.62], [-2.37, 5.83, 18.69], [-2.76, 0.0, 18.74], [-2.76, 3.89, 18.74], [-3.14, 1.94, 18.79], [-5.48, 5.83, 18.86], [-1.22, 3.63, 19.94], [-1.2, 0.25, 19.92], [-3.97, 4.13, 20.31], [-3.97, 7.53, 20.31], [-2.75, 1.94, 21.33], [-0.31, 5.82, 21.43], [-5.5, 7.77, 21.52], [-5.52, 3.89, 21.5], [-5.18, 1.95, 21.57], [-2.75, 5.84, 21.57], [-1.55, 3.62, 22.62], [-1.61, 0.24, 22.55], [-4.44, 4.14, 23.21], [-4.42, 7.51, 23.23], [-0.08, 1.93, 24.17], [-2.46, 5.81, 23.96], [-2.72, 0.04, 24.12], [-2.74, 3.85, 24.08], [-3.15, 1.95, 24.0], [-5.71, 5.81, 24.48], [-1.41, 3.76, 25.45], [-1.2, 0.13, 25.26], [-9.99, 3.97, 6.76], [-9.99, 7.69, 6.76], [-5.35, 1.94, 7.61], [-7.86, 5.83, 7.62], [-8.41, 7.7, 7.8], [-8.41, 3.96, 7.81], [-8.42, 1.94, 7.79], [-10.96, 5.83, 7.83], [-6.73, 3.67, 8.86], [-6.73, 0.22, 8.87], [-9.43, 4.15, 9.4], [-9.43, 7.5, 9.4], [-8.18, 1.94, 10.32], [-5.87, 5.83, 10.47], [-0.0, 7.76, 10.48], [-0.0, 3.9, 10.48], [-10.67, 1.94, 10.46], [-8.27, 5.83, 10.67], [-7.02, 3.6, 11.72], [-7.02, 0.29, 11.72], [-9.79, 4.17, 12.03], [-9.79, 7.48, 12.03], [-5.54, 1.94, 13.13], [-7.88, 5.83, 13.2], [-8.27, 0.0, 13.25], [-8.27, 3.89, 13.25], [-8.65, 1.94, 13.3], [-10.99, 5.83, 13.37], [-6.74, 3.6, 14.48], [-6.74, 0.29, 14.48], [-9.5, 4.17, 14.77], [-9.5, 7.48, 14.77], [-8.24, 1.94, 15.88], [-5.89, 5.83, 15.95], [0.0, 0.0, 16.0], [0.0, 3.89, 16.0], [-10.64, 1.94, 16.05], [-8.29, 5.83, 16.12], [-7.03, 3.6, 17.22], [-7.03, 0.29, 17.22], [-9.79, 4.17, 17.52], [-9.79, 7.48, 17.52], [-5.54, 1.94, 18.62], [-7.88, 5.83, 18.69], [-8.27, 0.0, 18.74], [-8.27, 3.89, 18.74], [-8.65, 1.94, 18.79], [-10.99, 5.83, 18.86], [-6.71, 3.63, 19.92], [-6.72, 0.26, 19.94], [-9.48, 4.14, 20.31], [-9.48, 7.51, 20.31], [-8.24, 1.94, 21.33], [-5.83, 5.83, 21.42], [-0.01, 0.01, 21.49], [-11.01, 3.88, 21.51], [-10.67, 1.94, 21.53], [-8.28, 5.82, 21.59], [-7.12, 3.7, 22.56], [-7.06, 0.21, 22.63], [-9.94, 4.14, 23.23], [-9.95, 7.53, 23.21], [-5.58, 1.96, 24.17], [-8.06, 5.84, 24.05], [-8.26, 0.05, 24.08], [-8.24, 3.83, 24.13], [-8.64, 1.94, 23.92], [-0.15, 5.85, 24.49], [-6.72, 3.75, 25.26], [-6.93, 0.15, 25.45], [-1.2, 0.01, 48.87], [-5.62, 1.87, 48.25], [-5.68, 5.97, 48.29], [-6.65, 0.05, 49.24], [-9.28, 5.9, 46.83], [-7.65, 7.75, 47.07], [-2.5, 7.74, 46.86], [-9.31, 1.84, 46.84], [-6.57, 0.0, 44.9], [-5.18, 5.82, 44.88], [-5.18, 1.97, 44.87], [-1.1, 0.02, 44.86], [-9.34, 1.96, 42.9], [-2.42, 0.0, 42.88], [-7.95, 0.0, 42.89], [-9.34, 5.81, 42.87], [-1.08, 7.75, 40.91], [-5.18, 1.94, 40.9], [-5.19, 5.83, 40.89], [-6.59, 0.02, 40.88], [-9.34, 5.85, 38.92], [-7.93, 0.0, 38.9], [-2.44, 0.0, 38.9], [-9.34, 1.92, 38.89], [-6.59, 7.75, 36.92], [-5.18, 5.83, 36.91], [-5.19, 1.95, 36.91], [-1.08, 0.02, 36.9], [-9.34, 1.96, 34.93], [-2.42, 0.0, 34.92], [-7.95, 0.0, 34.92], [-9.34, 5.81, 34.91], [-1.08, 7.75, 32.94], [-5.18, 1.94, 32.93], [-5.19, 5.83, 32.93], [-6.59, 0.02, 32.91], [-9.34, 5.85, 30.97], [-7.93, 7.77, 30.94], [-2.43, 7.76, 30.93], [-9.33, 1.92, 30.94], [-6.54, 7.73, 28.99], [-5.16, 5.78, 28.9], [-5.19, 1.96, 29.0], [-1.1, 0.01, 28.91], [-9.5, 1.98, 26.93], [-8.01, 3.83, 26.87], [-7.93, 0.22, 27.06], [-9.28, 5.89, 26.99], [-6.71, 3.89, 48.87], [-0.11, 5.75, 48.25], [-0.17, 2.08, 48.29], [-1.14, 3.93, 49.24], [-3.77, 2.01, 46.83], [-2.14, 3.86, 47.07], [-8.01, 3.85, 46.86], [-3.8, 5.72, 46.84], [-1.06, 3.89, 44.9], [-10.69, 1.94, 44.88], [-10.69, 5.86, 44.87], [-6.61, 3.9, 44.86], [-3.83, 5.85, 42.9], [-7.93, 3.89, 42.88], [-2.44, 3.89, 42.89], [-3.83, 1.92, 42.87], [-6.59, 3.87, 40.91], [-10.69, 5.83, 40.9], [-10.7, 1.95, 40.89], [-1.08, 3.91, 40.88], [-3.83, 1.96, 38.92], [-2.42, 3.89, 38.9], [-7.95, 3.89, 38.9], [-3.83, 5.81, 38.89], [-1.08, 3.87, 36.92], [-10.69, 1.94, 36.91], [-10.7, 5.83, 36.91], [-6.59, 3.91, 36.9], [-3.83, 5.85, 34.93], [-7.93, 3.89, 34.92], [-2.44, 3.89, 34.92], [-3.83, 1.92, 34.91], [-6.59, 3.87, 32.94], [-10.69, 5.83, 32.93], [-10.7, 1.95, 32.93], [-1.08, 3.91, 32.91], [-3.81, 1.98, 30.98], [-2.43, 3.91, 30.95], [-7.94, 3.88, 30.93], [-3.85, 5.82, 30.91], [-1.03, 3.85, 29.01], [-10.67, 1.9, 28.98], [-10.69, 5.85, 28.97], [-6.62, 3.9, 28.9], [-3.84, 5.77, 26.92], [-2.46, 7.72, 26.87], [-2.41, 3.86, 27.06], [-3.88, 1.91, 26.98]], "largest_force_eV_per_A": 0.029}, "notes_on_the_results": {"warnings": ["LaGaO₃'s bare levels, and so the dipole, are those of its partly filled plane, and may be far from a real surface's. So may the line-up, where the crystals hardly bond."]}, "run_times": ["structure search with the learned potential PET-MAD and D3 (236 atoms): 614 s on 16 vCPUs (AMD EPYC).", "r²SCAN+rVV10 potentials and edges of a bulk crystal in our DFT code, 2 runs (8 to 20 atoms): 6 to 7 s each on 16 vCPUs (AMD EPYC).", "HSE06 band edges of a bulk crystal in our DFT code (20 atoms): 12 s on 60 vCPUs (AMD EPYC).", "HSE06 band edges of a bulk crystal in our DFT code (8 atoms): 14 s on 16 vCPUs (AMD EPYC).", "r²SCAN+rVV10 relaxation of a slab in our DFT code, 5 runs (96 to 236 atoms): 113 to 1,927 s each on 16 vCPUs (Intel Xeon).", "r²SCAN+rVV10 single point of a slab in our DFT code, 5 runs (96 to 236 atoms): 72 to 721 s each on 16 vCPUs (AMD EPYC, Intel Xeon)."]}